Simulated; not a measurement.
{"series": "Solutes and the host's own atoms diffusing along the (11-24)[1-100] symmetric tilt boundary of Ru (hcp)", "what_changes": "the moving element", "about": "These values are gathered from the members' own records, and the series may have further members that aren't given here. A pair of members is compared in the methods that have both. The methods disagree on it if two put it in opposite orders, each by more than any stated margin, and it's otherwise too close to tell if one is within that margin. Signs are counted likewise. A percentage is null where the mean size is within the margin. Agreement between methods doesn't show that they're right.", "quantities": [{"quantity": "activation energy in the easiest direction, in eV", "methods_and_checks": [{"for": ["H", "B", "C", "N", "O", "F", "Mg", "Al", "Si", "P", "S", "Cl", "Ti", "Ni", "Cu", "Zn", "Zr", "Mo", "Ru's own atoms", "Ag", "Sn", "Ta", "W"], "about": "r²SCAN forms and saddles in the DFT code, from a learned potential's search, with the other methods as single points on those structures, scaled to their own lattices. They're at 0 K, with one defect in a small periodic cell. Each activation energy counts from the lowest state in its own cell, so a boundary that binds the mover can have a higher one than the crystal and still carry more. H, B, C, N and O were made to travel only as interstitials. This sort missed its lab check, of activation energies in metals. Differences between guests in one metal were off by 0.41 eV, or 148% of their measured size. Differences between metals' self-diffusion were off by 0.50 eV, or 54% of their measured size. Most guests' measurements are of the triple product, which includes segregation, and were compared with the route's top over the guest in the perfect crystal. The median of three of our higher-energy boundaries stood for a polycrystal. Each was taken in its easiest direction, though a real polycrystal needs the harder ones too."}, {"for": ["Mn", "Co"], "about": "r²SCAN forms and saddles in the DFT code, from a learned potential's search, with the other methods as single points on those structures, scaled to their own lattices. They're at 0 K, with one defect in a small periodic cell. Each activation energy counts from the lowest state in its own cell, so a boundary that binds the mover can have a higher one than the crystal and still carry more. H, B, C, N and O were made to travel only as interstitials. This sort missed its lab check, of activation energies in metals. Differences between guests in one metal were off by 0.41 eV, or 148% of their measured size. Differences between metals' self-diffusion were off by 0.50 eV, or 54% of their measured size. Most guests' measurements are of the triple product, which includes segregation, and were compared with the route's top over the guest in the perfect crystal. The median of three of our higher-energy boundaries stood for a polycrystal. Each was taken in its easiest direction, though a real polycrystal needs the harder ones too."}], "members": [{"member": "H", "r²SCAN": 0.68, "PBEsol": 0.73, "RPBE": 0.62}, {"member": "B", "r²SCAN": 2.06, "PBEsol": 2.21, "RPBE": 1.91}, {"member": "C", "r²SCAN": 1.35, "PBEsol": 1.47, "RPBE": 1.25}, {"member": "N", "r²SCAN": 1.33, "PBEsol": 1.41, "RPBE": 1.18}, {"member": "O", "r²SCAN": 1.3, "PBEsol": 1.37, "RPBE": 1.14}, {"member": "F", "r²SCAN": 1.3, "PBEsol": 1.34, "RPBE": 1.21}, {"member": "Mg", "note": "For Mg in place of Ru, with one Ru vacancy, at the boundary: its highest hop along [1-100] moves 3 atoms at once, by 6.4 Å in all, in a cell only 8.3 Å wide, so its barrier may depend on that width.", "r²SCAN": 3.17, "PBEsol": 3.2, "RPBE": 2.9}, {"member": "Al", "r²SCAN": 2.42, "PBEsol": 2.52, "RPBE": 2.24}, {"member": "Si", "r²SCAN": 2.22, "PBEsol": 2.25, "RPBE": 2.03}, {"member": "P", "r²SCAN": 2.26, "PBEsol": 2.33, "RPBE": 2.08}, {"member": "S", "r²SCAN": 1.96, "PBEsol": 2.16, "RPBE": 1.83}, {"member": "Cl", "r²SCAN": 1.6, "PBEsol": 1.72, "RPBE": 1.49}, {"member": "Ti", "r²SCAN": 2.75, "PBEsol": 2.82, "RPBE": 2.59}, {"member": "Mn", "r²SCAN": 2.51, "PBEsol": 2.32, "RPBE": 2.14}, {"member": "Co", "r²SCAN": 2.23, "PBEsol": 2.4, "RPBE": 2.1}, {"member": "Ni", "r²SCAN": 2.16, "PBEsol": 2.25, "RPBE": 2.02}, {"member": "Cu", "r²SCAN": 2.42, "PBEsol": 2.42, "RPBE": 2.31}, {"member": "Zn", "r²SCAN": 2.64, "PBEsol": 2.66, "RPBE": 2.51}, {"member": "Zr", "note": "For Zr in place of Ru, with one Ru vacancy, at the boundary: its highest hop along [1-100] moves 3 atoms at once, by 6.3 Å in all, in a cell only 8.3 Å wide, so its barrier may depend on that width.", "r²SCAN": 2.91, "PBEsol": 2.96, "RPBE": 2.67}, {"member": "Mo", "note": "For Mo as an interstitial, or on a site beside an interstitial Ru atom, at the boundary: in this narrow cell it can travel through its periodic image, by a closed row of displaced atoms or by leaving a part of itself behind, which is no lone defect's route. Such forms, and the hops whose proposed paths do so, were set aside. ", "r²SCAN": 2.84, "PBEsol": 2.97, "RPBE": 2.62}, {"member": "Ru's own atoms", "r²SCAN": 2.76, "PBEsol": 2.84, "RPBE": 2.53}, {"member": "Ag", "note": "For Ag in place of Ru, with one Ru vacancy, at the boundary: its highest hop along [1-100] moves 3 atoms at once, by 6.6 Å in all, in a cell only 8.3 Å wide, so its barrier may depend on that width. For Ag as an interstitial, or on a site beside an interstitial Ru atom, at the boundary: in this narrow cell it can travel through its periodic image, by a closed row of displaced atoms or by leaving a part of itself behind, which is no lone defect's route. Such forms, and the hops whose proposed paths do so, were set aside. ", "r²SCAN": 3.38, "PBEsol": 3.4, "RPBE": 3.08}, {"member": "Sn", "r²SCAN": 3.1, "PBEsol": 3.22, "RPBE": 2.84}, {"member": "Ta", "note": "For Ta as an interstitial, or on a site beside an interstitial Ru atom, at the boundary: in this narrow cell it can travel through its periodic image, by a closed row of displaced atoms or by leaving a part of itself behind, which is no lone defect's route. Such forms, and the hops whose proposed paths do so, were set aside. ", "r²SCAN": 2.73, "PBEsol": 2.88, "RPBE": 2.54}, {"member": "W", "note": "For W as an interstitial, or on a site beside an interstitial Ru atom, at the boundary: in this narrow cell it can travel through its periodic image, by a closed row of displaced atoms or by leaving a part of itself behind, which is no lone defect's route. Such forms, and the hops whose proposed paths do so, were set aside. ", "r²SCAN": 2.85, "PBEsol": 2.98, "RPBE": 2.63}], "agreement": {"margin": 0.05, "PBEsol against r²SCAN": {"on_each_member's_sign": {"agree": 25, "disagree": 0}, "on_each_pair's_order": {"agree": 274, "disagree": 3, "too_close_to_tell": 23}, "mean_difference": 0.076, "mean_absolute_difference_as_percent_of_the_mean_size": 4.0, "mean_absolute_difference_in_changes_between_members_as_percent_of_their_mean_size": 9.9}, "RPBE against r²SCAN": {"on_each_member's_sign": {"agree": 25, "disagree": 0}, "on_each_pair's_order": {"agree": 276, "disagree": 2, "too_close_to_tell": 22}, "mean_difference": -0.179, "mean_absolute_difference_as_percent_of_the_mean_size": 7.9, "mean_absolute_difference_in_changes_between_members_as_percent_of_their_mean_size": 10.3}}}, {"quantity": "segregation energy of the lowest state, in eV (negative where it's bound)", "methods_and_checks": [{"for": ["H", "B", "C", "N", "O", "F", "Mg", "Al", "Si", "P", "S", "Cl", "Ti", "Ni", "Cu", "Zn", "Zr", "Mo", "Ag", "Sn", "Ta", "W"], "about": "r²SCAN forms and saddles in the DFT code, from a learned potential's search, with the other methods as single points on those structures, scaled to their own lattices. They're at 0 K, with one defect in a small periodic cell. Each activation energy counts from the lowest state in its own cell, so a boundary that binds the mover can have a higher one than the crystal and still carry more. H, B, C, N and O were made to travel only as interstitials. This sort missed its lab check, of activation energies in metals. Differences between guests in one metal were off by 0.41 eV, or 148% of their measured size. Differences between metals' self-diffusion were off by 0.50 eV, or 54% of their measured size. Most guests' measurements are of the triple product, which includes segregation, and were compared with the route's top over the guest in the perfect crystal. The median of three of our higher-energy boundaries stood for a polycrystal. Each was taken in its easiest direction, though a real polycrystal needs the harder ones too."}, {"for": ["Mn", "Co"], "about": "r²SCAN forms and saddles in the DFT code, from a learned potential's search, with the other methods as single points on those structures, scaled to their own lattices. They're at 0 K, with one defect in a small periodic cell. Each activation energy counts from the lowest state in its own cell, so a boundary that binds the mover can have a higher one than the crystal and still carry more. H, B, C, N and O were made to travel only as interstitials. This sort missed its lab check, of activation energies in metals. Differences between guests in one metal were off by 0.41 eV, or 148% of their measured size. Differences between metals' self-diffusion were off by 0.50 eV, or 54% of their measured size. Most guests' measurements are of the triple product, which includes segregation, and were compared with the route's top over the guest in the perfect crystal. The median of three of our higher-energy boundaries stood for a polycrystal. Each was taken in its easiest direction, though a real polycrystal needs the harder ones too."}], "members": [{"member": "H", "r²SCAN": -0.4, "PBEsol": -0.4, "RPBE": -0.35}, {"member": "B", "r²SCAN": -2.31, "PBEsol": -2.52, "RPBE": -2.11}, {"member": "C", "r²SCAN": -1.42, "PBEsol": -1.47, "RPBE": -1.26}, {"member": "N", "r²SCAN": -1.8, "PBEsol": -1.84, "RPBE": -1.66}, {"member": "O", "r²SCAN": -1.96, "PBEsol": -2.09, "RPBE": -1.82}, {"member": "F", "r²SCAN": -1.87, "PBEsol": -1.96, "RPBE": -1.76}, {"member": "Mg", "note": "For Mg in place of Ru, with one Ru vacancy, at the boundary: its highest hop along [1-100] moves 3 atoms at once, by 6.4 Å in all, in a cell only 8.3 Å wide, so its barrier may depend on that width."}, {"member": "Al"}, {"member": "Si", "r²SCAN": -1.17, "PBEsol": -1.16, "RPBE": -1.12}, {"member": "P", "r²SCAN": -2.21, "PBEsol": -2.22, "RPBE": -2.12}, {"member": "S", "r²SCAN": -2.37, "PBEsol": -2.52, "RPBE": -2.21}, {"member": "Cl", "r²SCAN": -1.88, "PBEsol": -1.93, "RPBE": -1.71}, {"member": "Ti", "r²SCAN": -0.36, "PBEsol": -0.43, "RPBE": -0.38}, {"member": "Mn", "r²SCAN": -0.39, "PBEsol": -0.37, "RPBE": -0.3}, {"member": "Co", "r²SCAN": -0.41, "PBEsol": -0.36, "RPBE": -0.3}, {"member": "Ni", "r²SCAN": -0.36, "PBEsol": -0.42, "RPBE": -0.34}, {"member": "Cu"}, {"member": "Zn"}, {"member": "Zr", "note": "For Zr in place of Ru, with one Ru vacancy, at the boundary: its highest hop along [1-100] moves 3 atoms at once, by 6.3 Å in all, in a cell only 8.3 Å wide, so its barrier may depend on that width.", "r²SCAN": -1.16, "PBEsol": -1.2}, {"member": "Mo", "note": "For Mo as an interstitial, or on a site beside an interstitial Ru atom, at the boundary: in this narrow cell it can travel through its periodic image, by a closed row of displaced atoms or by leaving a part of itself behind, which is no lone defect's route. Such forms, and the hops whose proposed paths do so, were set aside. ", "r²SCAN": -0.15, "PBEsol": -0.18, "RPBE": -0.13}, {"member": "Ag", "note": "For Ag in place of Ru, with one Ru vacancy, at the boundary: its highest hop along [1-100] moves 3 atoms at once, by 6.6 Å in all, in a cell only 8.3 Å wide, so its barrier may depend on that width. For Ag as an interstitial, or on a site beside an interstitial Ru atom, at the boundary: in this narrow cell it can travel through its periodic image, by a closed row of displaced atoms or by leaving a part of itself behind, which is no lone defect's route. Such forms, and the hops whose proposed paths do so, were set aside. ", "r²SCAN": -1.25, "PBEsol": -1.2, "RPBE": -1.19}, {"member": "Sn", "r²SCAN": -1.12, "PBEsol": -1.18, "RPBE": -1.08}, {"member": "Ta", "note": "For Ta as an interstitial, or on a site beside an interstitial Ru atom, at the boundary: in this narrow cell it can travel through its periodic image, by a closed row of displaced atoms or by leaving a part of itself behind, which is no lone defect's route. Such forms, and the hops whose proposed paths do so, were set aside. ", "r²SCAN": -0.42, "PBEsol": -0.52, "RPBE": -0.42}, {"member": "W", "note": "For W as an interstitial, or on a site beside an interstitial Ru atom, at the boundary: in this narrow cell it can travel through its periodic image, by a closed row of displaced atoms or by leaving a part of itself behind, which is no lone defect's route. Such forms, and the hops whose proposed paths do so, were set aside. ", "r²SCAN": -0.09, "PBEsol": -0.13, "RPBE": -0.08}]}, {"quantity": "activation energy in the easiest direction less the perfect crystal's, in eV", "methods_and_checks": [{"for": ["H", "B", "C", "N", "O", "F", "Mg", "Al", "Si", "P", "S", "Cl", "Ti", "Ni", "Cu", "Zn", "Zr", "Mo", "Ru's own atoms", "Ag", "Sn", "Ta", "W"], "about": "r²SCAN forms and saddles in the DFT code, from a learned potential's search, with the other methods as single points on those structures, scaled to their own lattices. They're at 0 K, with one defect in a small periodic cell. Each activation energy counts from the lowest state in its own cell, so a boundary that binds the mover can have a higher one than the crystal and still carry more. H, B, C, N and O were made to travel only as interstitials. This sort missed its lab check, of activation energies in metals. Differences between guests in one metal were off by 0.41 eV, or 148% of their measured size. Differences between metals' self-diffusion were off by 0.50 eV, or 54% of their measured size. Most guests' measurements are of the triple product, which includes segregation, and were compared with the route's top over the guest in the perfect crystal. The median of three of our higher-energy boundaries stood for a polycrystal. Each was taken in its easiest direction, though a real polycrystal needs the harder ones too."}, {"for": ["Mn", "Co"], "about": "r²SCAN forms and saddles in the DFT code, from a learned potential's search, with the other methods as single points on those structures, scaled to their own lattices. They're at 0 K, with one defect in a small periodic cell. Each activation energy counts from the lowest state in its own cell, so a boundary that binds the mover can have a higher one than the crystal and still carry more. H, B, C, N and O were made to travel only as interstitials. This sort missed its lab check, of activation energies in metals. Differences between guests in one metal were off by 0.41 eV, or 148% of their measured size. Differences between metals' self-diffusion were off by 0.50 eV, or 54% of their measured size. Most guests' measurements are of the triple product, which includes segregation, and were compared with the route's top over the guest in the perfect crystal. The median of three of our higher-energy boundaries stood for a polycrystal. Each was taken in its easiest direction, though a real polycrystal needs the harder ones too."}], "members": [{"member": "H", "r²SCAN": 0.16, "PBEsol": 0.15, "RPBE": 0.13}, {"member": "B", "r²SCAN": 0.3, "PBEsol": 0.4, "RPBE": 0.24}, {"member": "C", "r²SCAN": -0.11, "PBEsol": -0.11, "RPBE": -0.15}, {"member": "N", "r²SCAN": 0.32, "PBEsol": 0.35, "RPBE": 0.3}, {"member": "O", "r²SCAN": 0.17, "PBEsol": 0.33, "RPBE": 0.16}, {"member": "F", "r²SCAN": -0.64}, {"member": "Mg", "note": "For Mg in place of Ru, with one Ru vacancy, at the boundary: its highest hop along [1-100] moves 3 atoms at once, by 6.4 Å in all, in a cell only 8.3 Å wide, so its barrier may depend on that width.", "r²SCAN": -1.73, "PBEsol": -1.95, "RPBE": -1.63}, {"member": "Al", "r²SCAN": -2.33, "PBEsol": -2.52, "RPBE": -2.19}, {"member": "Si", "r²SCAN": -2.1, "PBEsol": -2.37, "RPBE": -1.98}, {"member": "P", "r²SCAN": -1.36, "PBEsol": -1.64, "RPBE": -1.27}, {"member": "S", "PBEsol": -1.07, "RPBE": -0.93}, {"member": "Cl", "r²SCAN": -2.41, "PBEsol": -2.35, "RPBE": -2.33}, {"member": "Ti", "r²SCAN": -2.31, "PBEsol": -2.5, "RPBE": -2.13}, {"member": "Mn", "r²SCAN": -2.47, "PBEsol": -2.94, "RPBE": -2.5}, {"member": "Co", "r²SCAN": -2.57, "PBEsol": -2.79, "RPBE": -2.49}, {"member": "Ni", "r²SCAN": -2.66, "PBEsol": -2.86, "RPBE": -2.5}, {"member": "Cu", "r²SCAN": -2.33, "PBEsol": -2.6, "RPBE": -2.13}, {"member": "Zn", "r²SCAN": -2.08, "PBEsol": -2.33, "RPBE": -1.89}, {"member": "Zr", "note": "For Zr in place of Ru, with one Ru vacancy, at the boundary: its highest hop along [1-100] moves 3 atoms at once, by 6.3 Å in all, in a cell only 8.3 Å wide, so its barrier may depend on that width.", "r²SCAN": -1.84, "PBEsol": -2.06, "RPBE": -1.76}, {"member": "Mo", "note": "For Mo as an interstitial, or on a site beside an interstitial Ru atom, at the boundary: in this narrow cell it can travel through its periodic image, by a closed row of displaced atoms or by leaving a part of itself behind, which is no lone defect's route. Such forms, and the hops whose proposed paths do so, were set aside. ", "r²SCAN": -2.42, "PBEsol": -2.58, "RPBE": -2.27}, {"member": "Ru's own atoms", "r²SCAN": -2.51, "PBEsol": -2.72, "RPBE": -2.38}, {"member": "Ag", "note": "For Ag in place of Ru, with one Ru vacancy, at the boundary: its highest hop along [1-100] moves 3 atoms at once, by 6.6 Å in all, in a cell only 8.3 Å wide, so its barrier may depend on that width. For Ag as an interstitial, or on a site beside an interstitial Ru atom, at the boundary: in this narrow cell it can travel through its periodic image, by a closed row of displaced atoms or by leaving a part of itself behind, which is no lone defect's route. Such forms, and the hops whose proposed paths do so, were set aside. ", "r²SCAN": -1.41, "PBEsol": -1.71, "RPBE": -1.37}, {"member": "Sn", "r²SCAN": -1.69, "PBEsol": -1.83, "RPBE": -1.6}, {"member": "Ta", "note": "For Ta as an interstitial, or on a site beside an interstitial Ru atom, at the boundary: in this narrow cell it can travel through its periodic image, by a closed row of displaced atoms or by leaving a part of itself behind, which is no lone defect's route. Such forms, and the hops whose proposed paths do so, were set aside. ", "r²SCAN": -2.37, "PBEsol": -2.48, "RPBE": -2.21}, {"member": "W", "note": "For W as an interstitial, or on a site beside an interstitial Ru atom, at the boundary: in this narrow cell it can travel through its periodic image, by a closed row of displaced atoms or by leaving a part of itself behind, which is no lone defect's route. Such forms, and the hops whose proposed paths do so, were set aside. ", "r²SCAN": -2.42, "PBEsol": -2.57, "RPBE": -2.27}]}, {"quantity": "activation energy of that mover's dilute flux in the easiest direction less the perfect crystal's, in eV (with the segregation energy counted)", "methods_and_checks": [{"for": ["H", "B", "C", "N", "O", "F", "Mg", "Al", "Si", "P", "S", "Cl", "Ti", "Ni", "Cu", "Zn", "Zr", "Mo", "Ag", "Sn", "Ta", "W"], "about": "r²SCAN forms and saddles in the DFT code, from a learned potential's search, with the other methods as single points on those structures, scaled to their own lattices. They're at 0 K, with one defect in a small periodic cell. Each activation energy counts from the lowest state in its own cell, so a boundary that binds the mover can have a higher one than the crystal and still carry more. H, B, C, N and O were made to travel only as interstitials. This sort missed its lab check, of activation energies in metals. Differences between guests in one metal were off by 0.41 eV, or 148% of their measured size. Differences between metals' self-diffusion were off by 0.50 eV, or 54% of their measured size. Most guests' measurements are of the triple product, which includes segregation, and were compared with the route's top over the guest in the perfect crystal. The median of three of our higher-energy boundaries stood for a polycrystal. Each was taken in its easiest direction, though a real polycrystal needs the harder ones too."}, {"for": ["Mn", "Co"], "about": "r²SCAN forms and saddles in the DFT code, from a learned potential's search, with the other methods as single points on those structures, scaled to their own lattices. They're at 0 K, with one defect in a small periodic cell. Each activation energy counts from the lowest state in its own cell, so a boundary that binds the mover can have a higher one than the crystal and still carry more. H, B, C, N and O were made to travel only as interstitials. This sort missed its lab check, of activation energies in metals. Differences between guests in one metal were off by 0.41 eV, or 148% of their measured size. Differences between metals' self-diffusion were off by 0.50 eV, or 54% of their measured size. Most guests' measurements are of the triple product, which includes segregation, and were compared with the route's top over the guest in the perfect crystal. The median of three of our higher-energy boundaries stood for a polycrystal. Each was taken in its easiest direction, though a real polycrystal needs the harder ones too."}], "members": [{"member": "H", "r²SCAN": -0.24, "PBEsol": -0.26, "RPBE": -0.23}, {"member": "B", "r²SCAN": -2.01, "PBEsol": -2.12, "RPBE": -1.87}, {"member": "C", "r²SCAN": -1.53, "PBEsol": -1.59, "RPBE": -1.4}, {"member": "N", "r²SCAN": -1.48, "PBEsol": -1.49, "RPBE": -1.36}, {"member": "O", "r²SCAN": -1.79, "PBEsol": -1.76, "RPBE": -1.66}, {"member": "F", "r²SCAN": -2.51, "PBEsol": -2.55, "RPBE": -2.5}, {"member": "Mg", "note": "For Mg in place of Ru, with one Ru vacancy, at the boundary: its highest hop along [1-100] moves 3 atoms at once, by 6.4 Å in all, in a cell only 8.3 Å wide, so its barrier may depend on that width.", "r²SCAN": -2.76, "PBEsol": -3.05, "RPBE": -2.65}, {"member": "Al", "r²SCAN": -2.84, "PBEsol": -3.12, "RPBE": -2.69}, {"member": "Si", "r²SCAN": -3.27, "PBEsol": -3.54, "RPBE": -3.11}, {"member": "P", "r²SCAN": -3.57, "PBEsol": -3.86, "RPBE": -3.39}, {"member": "S", "r²SCAN": -3.4, "PBEsol": -3.59, "RPBE": -3.14}, {"member": "Cl", "r²SCAN": -4.29, "PBEsol": -4.29, "RPBE": -4.04}, {"member": "Ti", "r²SCAN": -2.68, "PBEsol": -2.93, "RPBE": -2.51}, {"member": "Mn", "r²SCAN": -2.86, "PBEsol": -3.31, "RPBE": -2.8}, {"member": "Co", "r²SCAN": -2.98, "PBEsol": -3.15, "RPBE": -2.79}, {"member": "Ni", "r²SCAN": -3.02, "PBEsol": -3.28, "RPBE": -2.84}, {"member": "Cu", "r²SCAN": -2.92, "PBEsol": -3.18, "RPBE": -2.72}, {"member": "Zn", "r²SCAN": -2.81, "PBEsol": -3.08, "RPBE": -2.63}, {"member": "Zr", "note": "For Zr in place of Ru, with one Ru vacancy, at the boundary: its highest hop along [1-100] moves 3 atoms at once, by 6.3 Å in all, in a cell only 8.3 Å wide, so its barrier may depend on that width.", "r²SCAN": -3.0, "PBEsol": -3.26, "RPBE": -2.84}, {"member": "Mo", "note": "For Mo as an interstitial, or on a site beside an interstitial Ru atom, at the boundary: in this narrow cell it can travel through its periodic image, by a closed row of displaced atoms or by leaving a part of itself behind, which is no lone defect's route. Such forms, and the hops whose proposed paths do so, were set aside. ", "r²SCAN": -2.57, "PBEsol": -2.76, "RPBE": -2.4}, {"member": "Ag", "note": "For Ag in place of Ru, with one Ru vacancy, at the boundary: its highest hop along [1-100] moves 3 atoms at once, by 6.6 Å in all, in a cell only 8.3 Å wide, so its barrier may depend on that width. For Ag as an interstitial, or on a site beside an interstitial Ru atom, at the boundary: in this narrow cell it can travel through its periodic image, by a closed row of displaced atoms or by leaving a part of itself behind, which is no lone defect's route. Such forms, and the hops whose proposed paths do so, were set aside. ", "r²SCAN": -2.66, "PBEsol": -2.91, "RPBE": -2.56}, {"member": "Sn", "r²SCAN": -2.81, "PBEsol": -3.01, "RPBE": -2.68}, {"member": "Ta", "note": "For Ta as an interstitial, or on a site beside an interstitial Ru atom, at the boundary: in this narrow cell it can travel through its periodic image, by a closed row of displaced atoms or by leaving a part of itself behind, which is no lone defect's route. Such forms, and the hops whose proposed paths do so, were set aside. ", "r²SCAN": -2.79, "PBEsol": -3.0, "RPBE": -2.63}, {"member": "W", "note": "For W as an interstitial, or on a site beside an interstitial Ru atom, at the boundary: in this narrow cell it can travel through its periodic image, by a closed row of displaced atoms or by leaving a part of itself behind, which is no lone defect's route. Such forms, and the hops whose proposed paths do so, were set aside. ", "r²SCAN": -2.51, "PBEsol": -2.71, "RPBE": -2.35}], "agreement": {"margin": 0.05, "PBEsol against r²SCAN": {"on_each_member's_sign": {"agree": 24, "disagree": 0}, "on_each_pair's_order": {"agree": 250, "disagree": 2, "too_close_to_tell": 24}, "mean_difference": -0.188, "mean_absolute_difference_as_percent_of_the_mean_size": 7.2, "mean_absolute_difference_in_changes_between_members_as_percent_of_their_mean_size": 15.9}, "RPBE against r²SCAN": {"on_each_member's_sign": {"agree": 24, "disagree": 0}, "on_each_pair's_order": {"agree": 247, "disagree": 2, "too_close_to_tell": 27}, "mean_difference": 0.146, "mean_absolute_difference_as_percent_of_the_mean_size": 5.5, "mean_absolute_difference_in_changes_between_members_as_percent_of_their_mean_size": 7.9}}}]}